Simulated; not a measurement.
{"title": "Electromigration barriers: the Pd interstitial in Pd2Si", "crystal": {"formula": "Pd2Si", "structure": "Fe2P type", "space group": "P-62m (189)", "r²SCAN conventional cell's edges in Å, and its angles": [6.471, 6.471, 3.501, 90.0, 90.0, 120.0]}, "method": "Plane-wave PAW DFT in our DFT code, in a periodic cell of 108 sites, at the perfect crystal's lattice at 0 K, with no spin–orbit coupling or zero-point energy. The learned potential PET-MAD proposed the starting structures, and gives none of the values. Structures and vibrations are r²SCAN's, without spin, with 0.25 eV of Gaussian smearing and k-points about 0.22 Å⁻¹ apart. Energies are single points on an interpolated mesh that is three times as fine, extrapolated from 0.15 eV of smearing to none, each with a search for lower electronic and magnetic states at 0.32 Å⁻¹. PBEsol and RPBE take those structures, scaled to their own volumes of the crystal. The smooth cutoff's middle is 390 eV in r²SCAN and 360 eV in the others. Each energy is corrected to zero pressure, by r²SCAN's stress and bulk modulus.", "lab_check": "This method missed its lab check. The main method differed from the measured values of 12 energies of vacancies' formation and migration by 12% on average; 5 elements' activation energies of self-diffusion by 3% on average; 5 elements' diffusion coefficients at high temperatures by a factor of 6.9 on average (all too low); 7 tracers' activation energies in compounds by 27% on average (5 too high); and 4 tracers' diffusion coefficients in compounds by a factor of 110 on average (all too low). Those are in Al, Co, Cu, Mo, MoSi2, Ni2Si, Ni3Al, NiAl, TiAl and W, and we found no firm value for Ru, Rh or Ir. Only the compounds' tracers were outside our limits. Compounds were taken as exactly stoichiometric, though a slight excess of one element can move their energies by more than these misses.", "our_tests": "In r²SCAN, in five or six crystals of high symmetry, cells of over twice the size moved 24 single defects' formation energies by 2% on average (0.13 eV at most), and 10 vacancies' barriers by 2% (0.08 eV). One of those cells' 9 searches for an interstitial missed its lowest form, by 0.2 eV. Denser k-points moved such energies by under 1% on average, and prefactors by up to threefold. A second search, on another potential, repeated 20 of 20 defects' barriers, and VASP's single points differed on 13 by under 1% on average (0.04 eV at most). A search can still miss a lower form or route. ", "about": "As this defect travels it carries 1 Pd atom with it. A migration barrier is the highest saddle of the lowest route found on which the defect advances without end, over the lowest form that has the same atoms, which needn't lie on that route. How much it carries depends on its number too, so the activation energy adds its formation energy, with atoms taken from or given to the bulk. That is an effective energy at 300 °C, with the chemical potentials that the bulk's single defects set at the exact composition. Rates are from classical harmonic transition-state theory, with the forms in equilibrium with each other, and are poor for barriers under about 0.15 eV. All methods use r²SCAN's vibrations of all the free atoms, in which any mode under 0.3 THz counts as that, but for a saddle's unstable one. Diffusion is that of a walk on the listed hops. A hop with no prefactor of its own takes that of r²SCAN's limiting one, and a form with no vibrations of its own takes the entropy of r²SCAN's lowest. The walk's count of parallel paths can be threefold off. The temperatures stand for a working chip, an accelerated test and the hottest step in making its wiring, at zero pressure. The current's force isn't calculated here. Lengths are in Å, volumes in Å³, charges in e and moments in μB. Directions have three indices. Bader charges are rough, and are left out where the program found their basins unstable.", "search": {"about": "The potential tried the extra atom's hops, alone and in exchange with a neighbour. The defect could have at most two further misplaced atoms or empty sites, within about 5 Å. It sought no saddle over 7 eV. r²SCAN screened the likely hops by single points, and refined the lowest routes by climbing-image elastic bands.", "on the potential": {"forms": 4, "elastic bands": 6}, "in r²SCAN": {"single points": 3, "relaxations": 3, "elastic bands": 4}}, "effective formation energy of its lowest form, eV": {"r²SCAN": 0.77, "PBEsol": 0.88, "RPBE": 0.7, "spread": "0.19 eV, or 24% of their mean size"}, "supercell": [[0.0, -11.2088, 0.0], [9.7071, 5.6044, 0.0], [0.0, 0.0, 14.0048]], "perfect crystal, in r²SCAN": {"Si": {"mean Bader charge": 0.78, "mean Bader volume": 10.82}, "Pd": {"mean Bader charge": -0.39, "mean Bader volume": 15.75}}, "forms, with energies over each method's lowest": [{"form": 1, "energy, eV": {"r²SCAN": 0.0, "PBEsol": 0.0, "RPBE": 0.0}, "in r²SCAN": {"parts": [{"part": "Pd interstitial", "neighbours": {"Si": "2 at 2.40", "Pd": "3 at 2.61, 6 at 2.94"}, "Bader charge": -0.41, "Bader volume": 16.1}], "other atoms far off any site, with that distance": [["Pd", 0.66], ["Pd", 0.66], ["Pd", 0.66], ["Si", 0.65], ["Si", 0.65]], "structure": {"elements, in order": "Si36Pd73", "positions": [[6.4714, -3.7365, -0.647], [3.3382, -5.6642, 1.7505], [3.1865, -1.8685, 3.6318], [6.4715, -3.7365, 4.1522], [3.1818, -5.5939, 5.2607], [3.2192, -1.8606, 7.0585], [6.4714, -3.736, 7.0622], [3.2448, -5.5821, 8.7526], [3.2192, -1.8606, 10.4472], [6.4716, -3.7362, 10.446], [3.1823, -5.5937, 12.245], [0.0241, -7.4298, -0.1305], [3.2359, 1.8678, -0.0883], [0.0009, 0.1193, 1.7506], [0.024, -7.4294, 3.6311], [3.236, 1.8675, 3.5881], [0.0179, -0.0518, 5.2601], [0.0146, -7.4617, 7.0583], [3.2354, 1.8681, 7.0466], [-0.0239, -0.0024, 8.7526], [0.0146, -7.4614, 10.4478], [3.2356, 1.868, 10.4589], [0.0177, -0.0518, 12.2451], [6.4964, 3.694, -0.1308], [0.0004, -3.7358, 0.1414], [6.3684, -0.0594, 1.7501], [6.4963, 3.6937, 3.6316], [0.0001, -3.736, 3.3597], [6.5074, 0.0418, 5.2606], [6.4725, 3.7183, 7.0594], [-0.0005, -3.7358, 7.0225], [6.4854, -0.0197, 8.753], [6.4726, 3.7183, 10.4464], [-0.0002, -3.736, 10.4831], [6.5076, 0.0417, 12.2451], [3.1866, -1.8686, -0.1317], [7.9787, -5.5274, -0.0211], [0.8468, -1.4715, 0.0615], [4.167, -4.147, -0.0216], [5.8127, -6.2628, 1.7505], [2.0441, -3.4003, 1.7509], [6.4705, -3.7373, 1.7522], [7.9786, -5.5269, 3.5222], [0.8464, -1.4717, 3.4392], [4.1676, -4.147, 3.5229], [5.7656, -5.7497, 5.3031], [1.918, -3.4115, 5.2247], [5.0817, -2.119, 5.303], [7.9922, -5.5976, 6.9822], [0.8276, -1.5029, 7.0276], [4.0993, -4.1226, 6.9827], [5.7825, -5.6111, 8.7526], [1.9947, -3.379, 8.7528], [5.193, -2.2028, 8.7527], [7.9921, -5.598, 10.5226], [0.8276, -1.5027, 10.4777], [4.0994, -4.1227, 10.5224], [5.7659, -5.7487, 12.2024], [1.9183, -3.4113, 12.2806], [5.0821, -2.1198, 12.2027], [4.7673, 0.0677, -0.1105], [7.2687, -1.5357, -0.0217], [0.9106, -9.7663, -0.1104], [2.5754, 0.1579, 1.7504], [8.9872, -3.0435, 1.7504], [2.0834, -7.9123, 1.75], [4.7676, 0.0679, 3.6107], [7.2679, -1.5356, 3.5222], [0.911, -9.7663, 3.611], [2.5481, -0.0959, 5.3061], [8.5672, -3.341, 5.3028], [1.8772, -7.7624, 5.3068], [4.7709, 0.036, 7.0324], [7.3231, -1.4884, 6.9826], [0.8814, -9.7542, 7.0324], [2.5461, -0.0472, 8.7529], [8.4387, -3.3955, 8.7527], [1.9201, -7.785, 8.7528], [4.771, 0.0358, 10.4734], [7.3232, -1.4885, 10.5232], [0.8812, -9.7538, 10.4729], [2.5478, -0.0952, 12.1991], [8.5662, -3.3424, 12.2024], [1.8778, -7.7624, 12.199], [1.5377, -5.6013, 0.0612], [4.0289, -7.1145, -0.1101], [7.3234, 1.4692, 0.0611], [8.9761, -0.0698, 1.7505], [5.0491, 2.1513, 1.75], [8.3947, 3.4701, 1.7503], [1.5375, -5.6013, 3.4399], [4.0284, -7.1149, 3.6108], [7.323, 1.4692, 3.4392], [9.0285, 0.0465, 5.2247], [5.2803, 2.2548, 5.3065], [8.4681, 3.366, 5.2247], [1.5198, -5.5688, 7.0275], [4.054, -7.0951, 7.0329], [7.3589, 1.4686, 7.0283], [9.0189, -0.0382, 8.7529], [5.2385, 2.2284, 8.753], [8.4004, 3.4177, 8.7526], [1.5204, -5.5689, 10.4781], [4.0543, -7.0951, 10.4726], [7.3591, 1.4685, 10.4775], [9.0293, 0.0465, 12.2807], [5.2807, 2.2551, 12.199], [8.4688, 3.3659, 12.2807], [4.6132, -1.9029, 1.7503]]}}}, {"form": 2, "energy, eV": {"r²SCAN": 0.27, "PBEsol": 0.32, "RPBE": 0.21}, "in r²SCAN": {"parts": [{"part": "Pd on Si's site", "site's multiplicity and symmetry": "2, -6.."}, {"part": "Si interstitial", "neighbours": {"Pd": "3 at 2.34, 3 at 2.63"}}], "dumbbell": "Si and Si share Si's site, 3.04 Å apart along about ⟨001⟩.", "the parts' distances from each other, from an antisite's lattice site": [5.48], "other atoms far off any site, with that distance": [["Si", 1.52], ["Si", 1.08], ["Si", 1.07]]}}], "hops, with energies likewise": [{"hop": 1, "from form": 1, "to form": 1, "moves": ["Pd goes 1.38 Å along about ⟨100⟩, from off the sites to Pd's site", "Pd goes 1.38 Å along about ⟨110⟩, from Pd's site to off the sites"], "saddle, eV": {"r²SCAN": 0.19, "PBEsol": 0.21, "RPBE": 0.17}, "r²SCAN Vineyard prefactor from form 1, THz": 0.36}, {"hop": 2, "from form": 1, "to form": 1, "moves": ["Pd goes 2.88 Å, from off the sites to Pd's site", "Pd goes 2.63 Å, from Pd's site to Pd's site", "Si goes 0.61 Å along about ⟨001⟩", "Pd goes 1.94 Å, from Pd's site to off the sites", "Si swings aside and back"], "saddle, eV": {"r²SCAN": 1.3, "PBEsol": 1.48, "RPBE": 1.13}, "r²SCAN Vineyard prefactor from form 1, THz": 0.00078, "note": "To within 0.15 Å, its saddle is also that of hop 3, and they share its rate in the diffusion."}, {"hop": 3, "from form": 1, "to form": 2, "moves": ["Si goes 2.52 Å along about ⟨001⟩, from Si's site to off the sites", "Pd goes 2.5 Å, from Pd's site to Pd's site", "Pd goes 2.36 Å, from Pd's site to Si's site", "Pd goes 1.95 Å, from off the sites to Pd's site", "Si goes 1.9 Å along about ⟨001⟩, from Si's site to off the sites"], "saddle, eV": {"r²SCAN": 1.3, "PBEsol": 1.48, "RPBE": 1.13}, "note": "To within 0.15 Å, its saddle is also that of hop 2, and they share its rate in the diffusion."}], "directions": {"in the basal plane": {"the hops in one period of r²SCAN's route, each in some orientation and sense": [1, 1], "limiting hop": {"r²SCAN": 1, "PBEsol": 1, "RPBE": 1}, "migration barrier, eV": {"r²SCAN": 0.19, "PBEsol": 0.21, "RPBE": 0.17, "spread": "0.04 eV, or 21% of their mean size"}, "activation energy, with its formation, eV": {"r²SCAN": 0.96, "PBEsol": 1.09, "RPBE": 0.87, "spread": "0.22 eV, or 23% of their mean size"}, "r²SCAN migration volume": 1.2, "rates": {"r²SCAN unstable mode, i THz": 1.1, "r²SCAN Vineyard prefactor from form 1, in the fixed cell, THz": 0.36, "prefactor with thermal expansion, as used, THz": 0.76, "log10 of the passages over one such saddle each way, per second, over the number of defects in the lowest form": {"100 °C": {"r²SCAN": 9.3, "PBEsol": 9.1, "RPBE": 9.6, "spread": 0.5}, "300 °C": {"r²SCAN": 10.2, "PBEsol": 10.0, "RPBE": 10.4, "spread": 0.4}, "400 °C": {"r²SCAN": 10.5, "PBEsol": 10.3, "RPBE": 10.6, "spread": 0.3}}}, "log10 of the defect's own diffusion coefficient at 300 °C, in cm²/s": {"r²SCAN": -4.8, "PBEsol": -4.9, "RPBE": -4.6}, "limiting saddle, in r²SCAN": {"moving atoms": [{"element": "Pd", "off the straight line": 0.03, "neighbours": {"Si": "2 at 2.35, 1 at 2.97", "Pd": "1 at 2.57, 1 at 2.69, 2 at 2.75, 1 at 2.79, 2 at 2.89"}, "Bader charge": -0.5, "Bader volume": 16.4}, {"element": "Pd", "off the straight line": 0.03, "neighbours": {"Si": "2 at 2.35, 1 at 2.97", "Pd": "1 at 2.57, 1 at 2.69, 2 at 2.75, 1 at 2.79, 2 at 2.89"}, "Bader charge": -0.5, "Bader volume": 16.4}], "structure": {"elements, in order": "Si36Pd73", "positions": [[6.4186, -3.7194, -0.4773], [3.2982, -5.7127, 1.7504], [3.2099, -1.863, 3.4599], [6.4185, -3.7194, 3.9786], [3.2125, -5.5642, 5.2602], [3.2266, -1.863, 7.0578], [6.4686, -3.747, 7.041], [3.2227, -5.5816, 8.7529], [3.2265, -1.863, 10.448], [6.4687, -3.747, 10.4646], [3.2126, -5.5643, 12.2453], [0.0119, -7.4185, -0.4779], [3.244, 1.8595, -0.1159], [-0.1042, 0.181, 1.7504], [0.0119, -7.4185, 3.9789], [3.244, 1.8596, 3.6166], [0.0477, -0.0827, 5.2625], [0.0107, -7.4755, 7.0409], [3.2503, 1.8634, 7.0625], [-0.0117, 0.0208, 8.7528], [0.0107, -7.4756, 10.4645], [3.2503, 1.8634, 10.4433], [0.0475, -0.0826, 12.2432], [6.4748, 3.725, -0.1156], [0.0084, -3.7116, 0.0406], [6.4675, 0.0071, 1.7504], [6.4748, 3.725, 3.6161], [0.0085, -3.7115, 3.46], [6.4495, 0.038, 5.2665], [6.4683, 3.7214, 7.0625], [0.0001, -3.7259, 7.0581], [6.4957, -0.0422, 8.7528], [6.4684, 3.7213, 10.4434], [0.0002, -3.7258, 10.4478], [6.4495, 0.0379, 12.2392], [3.2098, -1.863, 0.0411], [7.9966, -5.6051, -0.0924], [0.8437, -1.462, 0.1078], [4.1374, -4.1526, 0.0301], [5.7989, -6.0717, 1.7503], [1.993, -3.4525, 1.7506], [7.1512, -3.7467, 1.7508], [7.9966, -5.6052, 3.5934], [0.8438, -1.4619, 3.3929], [4.1376, -4.1526, 3.4707], [5.7695, -5.6524, 5.3221], [1.9495, -3.3774, 5.2096], [5.0668, -2.1269, 5.2527], [8.0028, -5.6318, 7.0], [0.8602, -1.4901, 7.0486], [4.0812, -4.1055, 6.9974], [5.7871, -5.5639, 8.7527], [1.9677, -3.4075, 8.753], [5.2369, -2.2324, 8.7528], [8.0026, -5.6317, 10.5055], [0.8601, -1.49, 10.4571], [4.0814, -4.1055, 10.5082], [5.7696, -5.6522, 12.1838], [1.9495, -3.3774, 12.2956], [5.067, -2.127, 12.2531], [4.7641, 0.0576, -0.0247], [7.3326, -1.4913, -0.046], [0.8561, -9.7278, -0.0928], [2.5443, 0.122, 1.7501], [9.3773, -2.4615, 1.7506], [2.3596, -8.0586, 1.7504], [4.764, 0.0575, 3.5255], [7.3325, -1.4912, 3.547], [0.8562, -9.7278, 3.5936], [2.5589, -0.1257, 5.2581], [8.4527, -3.4321, 5.3266], [2.0106, -7.8227, 5.3221], [4.7636, -0.0037, 7.0444], [7.3292, -1.486, 6.9582], [0.8761, -9.7465, 6.9997], [2.5456, 0.0042, 8.7528], [8.4325, -3.3959, 8.7529], [1.9251, -7.794, 8.7529], [4.7636, -0.0039, 10.4613], [7.3293, -1.4859, 10.5474], [0.8762, -9.7465, 10.506], [2.5589, -0.1257, 12.2478], [8.4527, -3.432, 12.179], [2.0105, -7.8226, 12.1836], [1.5276, -5.6597, 0.0301], [4.0908, -7.0854, -0.1367], [7.2754, 1.5074, -0.025], [9.0019, 0.3043, 1.7502], [5.1766, 2.2442, 1.7506], [8.3284, 3.4621, 1.7505], [1.5275, -5.6599, 3.4706], [4.0908, -7.0853, 3.6375], [7.2756, 1.5073, 3.5258], [9.0157, 0.1528, 5.253], [5.1956, 2.2103, 5.332], [8.5358, 3.3258, 5.2583], [1.515, -5.5873, 6.9977], [4.0826, -7.0711, 7.0528], [7.3285, 1.4771, 7.0445], [9.0218, -0.0473, 8.7527], [5.2008, 2.2007, 8.753], [8.4307, 3.402, 8.7528], [1.5149, -5.5873, 10.508], [4.0827, -7.071, 10.4529], [7.3286, 1.477, 10.4612], [9.0157, 0.1527, 12.2529], [5.1954, 2.2101, 12.1735], [8.5355, 3.3261, 12.2473], [4.9429, -2.0393, 1.7504]]}}}, "along c": {"the hops in one period of r²SCAN's route, each in some orientation and sense": [2], "limiting hop": {"r²SCAN": 2, "PBEsol": 2, "RPBE": 2}, "migration barrier, eV": {"r²SCAN": 1.3, "PBEsol": 1.48, "RPBE": 1.13, "spread": "0.35 eV, or 27% of their mean size"}, "activation energy, with its formation, eV": {"r²SCAN": 2.07, "PBEsol": 2.36, "RPBE": 1.83, "spread": "0.53 eV, or 25% of their mean size"}, "r²SCAN migration volume": 9.4, "rates": {"r²SCAN unstable mode, i THz": 2.0, "r²SCAN Vineyard prefactor from form 1, in the fixed cell, THz": 0.00078, "doubt": "This prefactor is under a hundredth of our hops' median, as the saddle stiffens the fixed cell's vibrations. We haven't tested whether the harmonic approximation holds there, so these rates may be far off.", "prefactor with thermal expansion, as used, THz": 0.32, "log10 of the passages over one such saddle each way, per second, over the number of defects in the lowest form": {"100 °C": {"r²SCAN": -6.0, "PBEsol": -8.5, "RPBE": -3.8, "spread": 4.7}, "300 °C": {"r²SCAN": 0.1, "PBEsol": -1.5, "RPBE": 1.6, "spread": 3.1}, "400 °C": {"r²SCAN": 1.8, "PBEsol": 0.4, "RPBE": 3.0, "spread": 2.6}}}, "log10 of the defect's own diffusion coefficient at 300 °C, in cm²/s": {"r²SCAN": -14.0, "PBEsol": -15.6, "RPBE": -12.6}, "limiting saddle, in r²SCAN": {"moving atoms": [{"element": "Pd", "off the straight line": 0.9, "neighbours": {"Si": "2 at 2.38", "Pd": "1 at 2.66, 3 at 2.74 to 2.76, 1 at 2.79, 2 at 2.81"}, "Bader charge": -0.4, "Bader volume": 16.5}, {"element": "Pd", "off the straight line": 0.28, "neighbours": {"Si": "2 at 2.32", "Pd": "1 at 2.65, 1 at 2.66, 1 at 2.70, 1 at 2.73, 1 at 2.79, 1 at 2.88"}, "Bader charge": -0.46, "Bader volume": 16.4}, {"element": "Si", "off the straight line": 0.02, "neighbours": {"Pd": "1 at 2.35, 1 at 2.39, 1 at 2.41, 1 at 2.42, 2 at 2.52, 1 at 2.55"}, "Bader charge": 0.94, "Bader volume": 10.6}, {"element": "Pd", "off the straight line": 0.02, "neighbours": {"Si": "1 at 2.38, 1 at 2.40", "Pd": "1 at 2.65, 2 at 2.74, 2 at 2.77, 1 at 2.81, 1 at 2.88"}, "Bader charge": -0.41, "Bader volume": 16.6}, {"element": "Si", "off the straight line": 0.03, "neighbours": {"Pd": "3 at 2.33, 1 at 2.68, 2 at 2.73, 1 at 2.78, 1 at 2.80"}, "Bader charge": 0.9, "Bader volume": 11.2}], "structure": {"elements, in order": "Si36Pd73", "positions": [[6.4826, -3.785, -2.1658], [3.2076, -5.5997, 1.8445], [3.21, -1.8362, 3.5652], [6.4619, -3.7502, 2.3213], [3.2508, -5.5805, 5.3444], [3.2016, -1.847, 7.0516], [6.4691, -3.7459, 5.4943], [3.2489, -5.5818, 8.8227], [3.2518, -1.8433, 10.569], [6.4481, -3.7457, 8.7188], [3.2072, -5.5415, 12.3093], [-0.0101, -7.4422, 0.0853], [3.2275, 1.8317, 0.0663], [-0.0411, 0.0245, 1.8075], [0.041, -7.4471, 3.6119], [3.2292, 1.8451, 3.6278], [-0.0177, -0.0076, 5.3373], [0.0213, -7.4588, 7.0606], [3.2332, 1.8736, 7.0799], [-0.0432, 0.0101, 8.8167], [0.0361, -7.4343, 10.5292], [3.287, 1.8491, 10.5066], [0.1911, 0.0685, 12.2569], [6.2182, 3.5899, 0.1287], [0.0081, -3.6827, 0.5673], [6.4779, -0.0265, 1.8463], [6.4577, 3.6889, 3.5801], [-0.0025, -3.7134, 3.5952], [6.4938, -0.0155, 5.3422], [6.4605, 3.709, 7.0671], [-0.0057, -3.7255, 6.8283], [6.4701, -0.0246, 8.7988], [6.4671, 3.6865, 10.6187], [0.0058, -3.7193, 9.9781], [6.5294, -0.0326, 12.3252], [3.279, -1.8859, 0.1067], [8.1245, -6.6338, -0.7433], [0.9272, -1.4859, 0.147], [4.21, -4.2014, 0.1355], [5.7268, -6.0125, 1.8594], [2.1071, -3.3721, 1.8919], [7.02, -4.3534, 0.0817], [7.8874, -5.4075, 3.5718], [0.8031, -1.4956, 3.5646], [4.3179, -4.147, 3.5799], [5.7522, -5.9597, 5.3117], [2.121, -3.345, 5.3317], [4.9069, -2.0255, 5.3291], [7.8641, -5.3859, 7.058], [0.7896, -1.5251, 7.0943], [4.3659, -4.1469, 7.0723], [5.7743, -5.9781, 8.8459], [2.1759, -3.3441, 8.8076], [4.8962, -2.0016, 8.7807], [7.9202, -5.4578, 10.6422], [0.8385, -1.4865, 10.5087], [4.3758, -4.1307, 10.5268], [5.6584, -5.9903, 12.2909], [2.3187, -3.248, 12.2954], [4.9802, -2.0457, 12.3429], [4.8085, 0.0847, 0.0694], [7.2325, -1.5525, 0.1254], [0.9187, -9.7787, 0.0855], [2.5984, -0.0061, 1.8603], [8.7715, -3.2425, 1.8773], [1.7979, -7.7358, 1.8467], [4.8074, 0.0994, 3.6193], [7.2126, -1.6695, 3.5949], [0.9405, -9.8136, 3.6069], [2.5571, -0.1135, 5.334], [8.7422, -3.2607, 5.3265], [1.8537, -7.7741, 5.3598], [4.7976, 0.1262, 7.0451], [7.1935, -1.7056, 7.0639], [0.9356, -9.8176, 7.0802], [2.5974, -0.0856, 8.7897], [8.7296, -3.2713, 8.8183], [1.8311, -7.7235, 8.7778], [4.8299, 0.0842, 10.5675], [7.1662, -1.7296, 10.5237], [0.9993, -9.7591, 10.495], [2.6085, -0.0517, 12.3017], [8.7824, -3.258, 12.2595], [1.7938, -7.7181, 12.3181], [1.4762, -5.4811, 0.0595], [3.8791, -7.1261, 0.0767], [7.3635, 1.4759, 0.1083], [8.9907, -0.1002, 1.8754], [5.1726, 2.2111, 1.8668], [8.3263, 3.5417, 1.8384], [1.5157, -5.5269, 3.629], [3.9348, -7.1319, 3.6], [7.3791, 1.4647, 3.5808], [8.9595, -0.1395, 5.3452], [5.2847, 2.2882, 5.329], [8.3371, 3.5167, 5.3277], [1.5105, -5.5074, 7.0683], [3.976, -7.1094, 7.0803], [7.3934, 1.4718, 7.0855], [8.9472, -0.1826, 8.8091], [5.2579, 2.2643, 8.8118], [8.2869, 3.5524, 8.8327], [1.5012, -5.4719, 10.5615], [3.9279, -7.1272, 10.5549], [7.3727, 1.4646, 10.5477], [8.9619, -0.3453, 12.2799], [5.2318, 2.227, 12.3038], [9.2842, 2.3996, 12.2833], [4.9395, -2.0258, 1.8502]]}}}}, "for reference, copper's vacancy, calculated alike": {"migration barrier, eV": {"r²SCAN": 0.81, "PBEsol": 0.82, "RPBE": 0.69}, "activation energy, with its formation, eV": {"r²SCAN": 1.96, "PBEsol": 2.07, "RPBE": 1.68}}, "doubts": ["Some of these results are doubtful; see the notes after them."], "notes_on_the_results": {"doubts": ["The crystal distorts easily: one vacancy or antisite can shift half of the bulk cell's atoms by about 0.08 Å or more, so its defects' energies and entropies may depend on the cell more than most crystals' do.", "The perfect crystal is close to unstable: its cell's softest vibration, of 0.4 THz, goes to 0.8i THz when its lengths grow by 1%. So its harmonic entropies and prefactors, and the numbers of defects and rates that rest on them, may be off tenfold or more."]}, "run_times": ["r²SCAN relaxation of the crystal, and its stresses in each functional, in our DFT code (9 atoms): 95 s on 16 vCPUs (AMD EPYC).", "r²SCAN relaxation in our DFT code, 2 runs (108 to 109 atoms): 14 to 132 s each on 16 vCPUs (AMD EPYC).", "r²SCAN single point, with a search for lower electronic states, in our DFT code, 6 runs (108 to 109 atoms): 24 to 31 s each on one H200.", "PBEsol single point, with a search for lower electronic states, in our DFT code, 6 runs (108 to 109 atoms): 16 to 27 s each on one H200.", "RPBE single point, with a search for lower electronic states, in our DFT code, 6 runs (108 to 109 atoms): 16 to 24 s each on one H200.", "r²SCAN vibrations in our DFT code, 5 runs (108 to 109 atoms): 31 to 1,608 s each on one H200.", "search for forms and paths on a learned potential (109 atoms): 460 s on 16 vCPUs (AMD EPYC).", "r²SCAN single points on proposed structures in our DFT code (109 atoms): 154 s on 16 vCPUs (AMD EPYC).", "r²SCAN relaxation in our DFT code, 2 runs (109 atoms): 9 to 16 s each on one H200.", "r²SCAN climbing-image elastic band in our DFT code, 2 runs (109 atoms): 830 to 2,154 s each on 16 vCPUs (AMD EPYC).", "r²SCAN climbing-image elastic band in our DFT code, 2 runs (109 atoms): 41 to 50 s each on one H200."]}